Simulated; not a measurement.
{"material": "Pm-3m CuAu₃(110) on Pna2₁ CdP₂(100)", "family": "metals on semiconductors and insulators", "design": {"substrate": "CdP2", "film": "CuAu3", "fit": 1}, "method": "One abrupt interface between two stoichiometric slabs in vacuum, at 0 K, with the film strained to the substrate. Indices are on the axes of each space group's standard setting. Each crystal was relaxed beforehand in r²SCAN+rVV10 in VASP. The learned potential PET-MAD ranked its faces and endings, and with D3 chose the arrangement, and but for magnetic metals and some other magnets set the film's thinning and inner displacements and each slab's far face, which DFT holds as they are. r²SCAN+rVV10 in our DFT code (PAW, 480 eV, dipole correction) relaxed up to 6 Å on each side of the interface, and the same atoms of each slab alone, for up to three pairs of endings. The values are those of the pair with the highest work of separation less the cost of its two cuts, which is the potential's less what the bare slabs gain in DFT. Band edges are those of the unstrained bulk crystals in HSE06, plus any spin–orbit shift from r²SCAN in VASP, lined up by the atoms' potentials in each slab's middle, and followed to the interface along any field there.", "check_against_measurements": {"summary": "The barriers were compared with published measurements on 249 pairs, whatever face was measured and with a pair's two barriers related by its measured gap, and were 0.45 eV off for electrons and 0.53 for holes (root mean square), with the largest misses on wide gaps. Their differences between two substrates under one metal beat predicting none, though for electrons only narrowly without the gaps of over 5 eV, but those between two metals on one substrate didn't: they were 0.44 eV off against 0.38, though 70% of those measured at 0.2 eV or more had the right sign. The works were compared with those of 62 pairs, mostly from liquid drops on ceramics or glass and then raised by 28% (the median by which the solid metals' calculated surface energies exceed their liquids' measured surface tensions), and were 0.76 J/m² too high on average, most of all on nitrides, SiC and diamond, and their differences were worse than predicting none (1.04 against 0.54 J/m²). The dipole is unchecked. Where two metals' barriers were calculated to differ by 0.65 eV or more, the measured difference was typically a third of that, so a ranking of metals is the calculation's, and may not hold in real contacts. The 25 electron barriers that were calculated at 0.6 eV or less, with 1.5 eV or more for holes, were 0.5 eV too low on average. About a fifth of the library was added after this comparison: most of its magnets, ordered alloys and semimetals, every crystal of over 24 atoms, and those with Pr, Nd or a noble gas. Eleven electron barriers with those metals, seven of them Cr's, were then 0.77 eV off, or 0.43 without Cr on BN, which was 2.2 eV too low. Three more were stopped unfinished.", "properties": {"electron barrier": {"bar": "missed, with an error in a change of substrate of 0.63 eV, against a bar of 0.40 and 1.31 for predicting no change", "least_change_taken_as_resolved": "0.65 eV"}, "hole barrier": {"bar": "missed, with an error in a change of substrate of 0.80 eV, against a bar of 0.40 and 1.71 for predicting no change", "least_change_taken_as_resolved": "0.8 eV"}}, "failed": {"a barrier's change between two metals on one substrate": "an error of 0.44 eV, against a bar of 0.40 and 0.38 for predicting no change", "work of separation": "an error in a change of 1.04 J/m², against a bar of 0.45 and 0.54 for predicting no change"}}, "known_limit": "Against measurements of liquid metals on crystals with a gap, this method's works of separation did worse than predicting no change. They are those of ideal, clean faces, and can be many times the measured ones, above all on diamond, SiC and nitrides.", "warnings": ["Nothing tests how far the two crystals would react in time, or whether this interface could be grown. Other faces, endings or oxygen contents can give very different values."], "substrate": {"formula": "CdP2", "space_group": "Pna2_1", "lattice_lengths_A": [9.919, 5.402, 5.17], "face": "(100)", "cells_in_the_ending": 1, "outer_planes_before_relaxing": "Cd, P at 0.3 Å, P₂ at 1.5 Å, P at 2.7 Å", "on_the_relaxed_bare_face": "each element's outermost atom lies at a depth of 0.0 Å for P and 0.3 Å for Cd", "hse06_gap_eV": 2.12, "r2scan_rvv10_gap_without_spin_orbit_coupling_eV": 1.6, "spin_orbit_coupling_included": true, "bare_ionisation_energy_eV": 5.06, "bare_electron_affinity_eV": 2.94}, "film": {"formula": "CuAu3", "space_group": "Pm-3m", "lattice_lengths_A": [3.999, 3.999, 3.999], "face": "(110)", "cells_in_the_ending": 1, "outer_planes_before_relaxing": "Au, CuAu at 1.4 Å, Au₂ at 2.8 Å (the cut goes through a plane of Au₂, and leaves it partly filled, with Au)", "on_the_relaxed_bare_face": "each element's outermost atom lies at a depth of 0.0 Å for Au and 1.3 Å for Cu", "note": "The lattice lengths are the unstrained crystal's, and the bare levels the strained film's.", "bare_work_function_eV": 4.93}, "fit": "4 cells of CuAu₃(110) on 3 of CdP₂(100), with [1-10] along [010], in 83.8 Å² and 152 atoms; the film is strained by −3.0% and −4.5% in the plane and +5.9% along its normal", "values": {"electron_barrier_eV": 1.11, "hole_barrier_eV": 1.01, "work_of_separation_J_per_m2": 1.65, "shortest_distance_across_A": 2.34, "interface_dipole_eV": 0.88}, "standard_errors": {"work_of_separation_J_per_m2": 0.07, "electron_barrier_eV": 0.02, "hole_barrier_eV": 0.02, "interface_dipole_eV": 0.05, "shortest_distance_across_A": 0.04}, "definitions": {"electron_barrier_eV": "The substrate's conduction edge less the Fermi level.", "hole_barrier_eV": "The Fermi level less the substrate's valence edge.", "work_of_separation_J_per_m2": "The energy to part the interface into two relaxed slabs, with the film still strained.", "shortest_distance_across_A": "The shortest distance between an atom of the substrate and one of the film.", "interface_dipole_eV": "How far joining raises the film's levels against the substrate's, from where a common vacuum level puts them.", "standard_errors": "Rough allowances for tied endings, a field in a slab, charge in r²SCAN's bands or a semimetal's gap on the k-mesh. They aren't statistical, and leave out the method's own error."}, "search": ["the learned potential PET-MAD, with D3's dispersion, relaxed 32 placings of 3 pairs of endings, and has a work of separation of 1.73 J/m² for this one", "CdP₂ ends, before relaxing and in one cell of its face, in Cd, P at 0.3 Å, P₂ at 1.5 Å, P at 2.7 Å", "CuAu₃ ends, before relaxing and in one cell of its face, in Au, CuAu at 1.4 Å, Au₂ at 2.8 Å (the cut goes through a plane of Au₂, and leaves it partly filled, with Au)"], "other_endings": ["in the same DFT with CuAu₃ ending in CuAu, Au₂ at 1.4 Å, CuAu at 2.8 Å, which ranks 0.04 J/m² behind: electron barrier 1.14 eV, hole barrier 0.98 eV, dipole +0.78 eV and work of separation 1.51 J/m², with a bare work function of 4.86 eV for CuAu₃ and Cu–P nearest across (its joined cell's furthest atom, of Au, moved 1.44 Å; less sure, for a rearranged joined cell and a rearranged bare slab)", "in the same DFT with CuAu₃ ending in Au₂, CuAu at 1.4 Å, Au₂ at 2.8 Å, which ranks 0.14 J/m² behind: electron barrier 1.21 eV, hole barrier 0.90 eV, dipole +0.92 eV and work of separation 1.42 J/m², with a bare work function of 5.08 eV for CuAu₃ and Au–P nearest across (its joined cell's furthest atom, of Au, moved 1.55 Å; less sure, for a rearranged joined cell)", "another pair of endings ties with the first, in this ranking or in the potential's alone, so its values could have come first"], "bonding": "shortest distance across 2.34 Å (Au–P, the film's atom first); contacts within 1.17 times their covalent radii and 0.7 Å of both atoms' shortest: Au–P 4.8 per nm² at 2.34–2.49 Å, Cu–P 1.2 per nm² at 2.51 Å, Au–Cd 9.5 per nm² at 2.68–3.24 Å, Cu–Cd 3.6 per nm² at 2.94–3.08 Å", "structure": {"cell_A": [[0.0, 5.402, 0.0], [-15.51, 0.0, 0.0], [0.0, 0.0, 48.0]], "symbols": "Cd P P P P Cd Cd P P P P Cd Cd P P P P Cd Cd P P P P Cd Cd P P P P Cd Cd P P P P Cd Cd P P P P Cd Cd P P P P Cd Cd P P P P Cd Cd P P P P Cd Cd P P P P Cd Cd P P P P Cd Au Cu Au Au Au Cu Au Au Au Cu Au Au Au Cu Au Au Au Cu Au Au Au Cu Au Au Au Cu Au Au Au Cu Au Au Au Cu Au Au Au Cu Au Au Au Cu Au Au Au Cu Au Au Au Cu Au Au Au Cu Au Au Au Cu Au Au Au Cu Au Au Au Cu Au Au Au Cu Au Au Au Cu Au Au Au Cu Au Au", "substrate_atoms": 72, "positions_from_the_learned_potential_A": [[-7.55, 0.64, 7.6], [-5.82, 2.5, 7.31], [-6.93, 3.84, 8.6], [-9.63, 1.5, 8.76], [-8.55, 3.02, 9.86], [-10.33, 4.85, 10.2], [-7.75, 2.16, 12.1], [-5.96, 0.32, 12.43], [-6.98, 4.18, 13.55], [-9.57, 1.23, 13.68], [-8.55, 5.08, 14.8], [-10.34, 3.24, 15.14], [-7.75, 0.54, 17.05], [-5.96, 2.38, 17.39], [-6.98, 3.93, 18.51], [-9.57, 1.48, 18.64], [-8.55, 3.02, 19.76], [-10.34, 4.86, 20.1], [-7.86, 2.21, 22.07], [-6.03, 0.37, 22.27], [-6.97, 4.21, 23.4], [-9.55, 1.26, 23.83], [-8.23, 5.22, 24.87], [-10.5, 3.92, 25.71], [-2.38, 0.64, 7.6], [-0.65, 2.5, 7.31], [-1.76, 3.84, 8.6], [-4.46, 1.5, 8.76], [-3.38, 3.02, 9.86], [-5.16, 4.85, 10.2], [-2.58, 2.16, 12.1], [-0.79, 0.32, 12.43], [-1.81, 4.18, 13.55], [-4.4, 1.23, 13.68], [-3.38, 5.08, 14.8], [-5.17, 3.24, 15.14], [-2.58, 0.54, 17.05], [-0.79, 2.38, 17.39], [-1.81, 3.93, 18.51], [-4.4, 1.48, 18.64], [-3.38, 3.02, 19.76], [-5.17, 4.86, 20.1], [-2.69, 2.19, 22.02], [-0.95, 0.33, 22.2], [-1.91, 4.21, 23.37], [-4.52, 1.28, 23.56], [-3.41, 5.17, 24.66], [-5.25, 3.37, 25.06], [-12.72, 0.64, 7.6], [-10.99, 2.5, 7.31], [-12.1, 3.84, 8.6], [-14.8, 1.5, 8.76], [-13.72, 3.02, 9.86], [-15.5, 4.85, 10.2], [-12.92, 2.16, 12.1], [-11.13, 0.32, 12.43], [-12.15, 4.18, 13.55], [-14.74, 1.23, 13.68], [-13.72, 5.08, 14.8], [-15.51, 3.24, 15.14], [-12.92, 0.54, 17.05], [-11.13, 2.38, 17.39], [-12.15, 3.93, 18.51], [-14.74, 1.48, 18.64], [-13.72, 3.02, 19.76], [-15.51, 4.86, 20.1], [-12.78, 2.17, 22.03], [-11.02, 0.28, 22.46], [-12.07, 4.17, 23.6], [-14.77, 1.15, 23.34], [-13.93, 4.96, 24.52], [-0.19, 3.03, 24.9], [-10.26, 1.01, 40.69], [-8.32, 5.35, 39.38], [-8.32, 2.68, 39.59], [-10.26, 4.07, 38.17], [-10.26, 1.4, 37.88], [-8.32, 2.65, 36.48], [-8.32, 5.29, 36.51], [-10.26, 1.26, 35.0], [-10.26, 3.97, 35.0], [-8.32, 5.32, 33.51], [-8.32, 2.61, 33.51], [-10.23, 3.96, 32.01], [-10.23, 1.26, 32.01], [-8.29, 2.63, 30.51], [-8.28, 5.29, 30.5], [-10.19, 1.32, 29.03], [-10.2, 4.01, 28.95], [-8.42, 5.35, 27.44], [-8.33, 2.71, 27.34], [-10.53, 1.25, 26.11], [-14.13, 1.01, 40.69], [-12.19, 5.35, 39.38], [-12.2, 2.68, 39.59], [-14.13, 4.07, 38.17], [-14.14, 1.4, 37.88], [-12.2, 2.65, 36.48], [-12.2, 5.29, 36.51], [-14.14, 1.26, 35.0], [-14.14, 3.97, 35.0], [-12.2, 5.32, 33.51], [-12.2, 2.61, 33.51], [-14.13, 3.96, 32.01], [-14.13, 1.25, 32.04], [-12.14, 2.64, 30.55], [-12.15, 5.32, 30.55], [-14.12, 1.38, 29.19], [-14.15, 4.07, 29.02], [-12.12, 5.37, 27.76], [-12.28, 2.75, 27.57], [-14.02, 0.95, 26.4], [-2.5, 1.01, 40.69], [-0.56, 5.35, 39.38], [-0.56, 2.68, 39.59], [-2.5, 4.07, 38.17], [-2.5, 1.4, 37.88], [-0.57, 2.65, 36.48], [-0.56, 5.29, 36.51], [-2.5, 1.26, 35.0], [-2.5, 3.97, 35.0], [-0.56, 5.32, 33.51], [-0.56, 2.61, 33.51], [-2.55, 3.95, 31.99], [-2.54, 1.25, 32.02], [-0.61, 2.64, 30.56], [-0.6, 5.3, 30.55], [-2.53, 1.31, 29.08], [-2.55, 4.0, 28.9], [-0.54, 5.35, 27.77], [-0.52, 2.69, 27.56], [-2.26, 1.12, 26.18], [-6.38, 1.01, 40.69], [-4.44, 5.35, 39.38], [-4.44, 2.68, 39.59], [-6.38, 4.07, 38.17], [-6.38, 1.4, 37.88], [-4.44, 2.65, 36.48], [-4.44, 5.29, 36.51], [-6.38, 1.26, 35.0], [-6.38, 3.97, 35.0], [-4.44, 5.32, 33.51], [-4.44, 2.61, 33.51], [-6.38, 3.95, 31.99], [-6.38, 1.25, 32.01], [-4.48, 2.62, 30.48], [-4.49, 5.29, 30.45], [-6.45, 1.35, 29.01], [-6.4, 4.06, 28.77], [-4.4, 5.27, 27.47], [-4.45, 2.54, 27.47], [-6.44, 1.01, 26.09]], "relaxed_positions_A": [[-7.55, 0.64, 7.6], [-5.82, 2.5, 7.31], [-6.93, 3.84, 8.6], [-9.63, 1.5, 8.76], [-8.55, 3.02, 9.86], [-10.33, 4.85, 10.2], [-7.75, 2.16, 12.1], [-5.96, 0.32, 12.43], [-6.98, 4.18, 13.55], [-9.57, 1.23, 13.68], [-8.55, 5.08, 14.8], [-10.34, 3.24, 15.14], [-7.75, 0.54, 17.05], [-5.96, 2.38, 17.39], [-6.98, 3.93, 18.51], [-9.57, 1.48, 18.64], [-8.55, 3.02, 19.76], [-10.34, 4.86, 20.1], [-7.87, 2.19, 22.07], [-6.03, 0.35, 22.29], [-6.97, 4.17, 23.44], [-9.57, 1.28, 23.84], [-8.23, 5.23, 24.88], [-10.55, 3.97, 25.74], [-2.38, 0.64, 7.6], [-0.65, 2.5, 7.31], [-1.76, 3.84, 8.6], [-4.46, 1.5, 8.76], [-3.38, 3.02, 9.86], [-5.16, 4.85, 10.2], [-2.58, 2.16, 12.1], [-0.79, 0.32, 12.43], [-1.81, 4.18, 13.55], [-4.4, 1.23, 13.68], [-3.38, 5.08, 14.8], [-5.17, 3.24, 15.14], [-2.58, 0.54, 17.05], [-0.79, 2.38, 17.39], [-1.81, 3.93, 18.51], [-4.4, 1.48, 18.64], [-3.38, 3.02, 19.76], [-5.17, 4.86, 20.1], [-2.71, 2.18, 22.03], [-0.95, 0.33, 22.22], [-1.92, 4.2, 23.41], [-4.54, 1.29, 23.59], [-3.39, 5.19, 24.7], [-5.23, 3.41, 25.14], [-12.72, 0.64, 7.6], [-10.99, 2.5, 7.31], [-12.1, 3.84, 8.6], [-14.8, 1.5, 8.76], [-13.72, 3.02, 9.86], [-15.5, 4.85, 10.2], [-12.92, 2.16, 12.1], [-11.13, 0.32, 12.43], [-12.15, 4.18, 13.55], [-14.74, 1.23, 13.68], [-13.72, 5.08, 14.8], [-15.51, 3.24, 15.14], [-12.92, 0.54, 17.05], [-11.13, 2.38, 17.39], [-12.15, 3.93, 18.51], [-14.74, 1.48, 18.64], [-13.72, 3.02, 19.76], [-15.51, 4.86, 20.1], [-12.78, 2.17, 22.03], [-11.01, 0.29, 22.47], [-12.08, 4.16, 23.6], [-14.78, 1.17, 23.35], [-13.92, 4.99, 24.55], [-0.17, 3.06, 24.95], [-10.26, 0.97, 40.7], [-8.32, 5.31, 39.39], [-8.32, 2.64, 39.6], [-10.26, 4.04, 38.19], [-10.26, 1.37, 37.89], [-8.32, 2.61, 36.49], [-8.32, 5.26, 36.53], [-10.26, 1.23, 35.02], [-10.26, 3.93, 35.02], [-8.32, 5.28, 33.52], [-8.32, 2.58, 33.52], [-10.23, 3.94, 32.02], [-10.23, 1.24, 32.02], [-8.29, 2.62, 30.55], [-8.28, 5.28, 30.53], [-10.14, 1.33, 29.03], [-10.16, 4.02, 28.96], [-8.43, 5.34, 27.38], [-8.33, 2.7, 27.31], [-10.56, 1.3, 26.12], [-14.13, 0.97, 40.7], [-12.2, 5.31, 39.39], [-12.2, 2.64, 39.6], [-14.14, 4.04, 38.19], [-14.14, 1.37, 37.89], [-12.2, 2.61, 36.49], [-12.2, 5.26, 36.53], [-14.14, 1.23, 35.02], [-14.14, 3.93, 35.02], [-12.2, 5.28, 33.52], [-12.2, 2.58, 33.52], [-14.13, 3.92, 32.02], [-14.13, 1.22, 32.06], [-12.12, 2.63, 30.57], [-12.14, 5.3, 30.56], [-14.12, 1.39, 29.23], [-14.15, 4.09, 29.05], [-12.09, 5.39, 27.8], [-12.26, 2.76, 27.65], [-14.03, 0.96, 26.46], [-2.5, 0.97, 40.7], [-0.56, 5.31, 39.39], [-0.56, 2.64, 39.6], [-2.5, 4.04, 38.19], [-2.51, 1.37, 37.89], [-0.57, 2.61, 36.49], [-0.57, 5.26, 36.53], [-2.5, 1.23, 35.02], [-2.5, 3.93, 35.02], [-0.57, 5.28, 33.52], [-0.57, 2.58, 33.52], [-2.56, 3.92, 32.0], [-2.56, 1.21, 32.04], [-0.6, 2.62, 30.61], [-0.61, 5.28, 30.58], [-2.52, 1.31, 29.12], [-2.56, 4.0, 28.92], [-0.57, 5.34, 27.78], [-0.52, 2.68, 27.61], [-2.25, 1.17, 26.21], [-6.38, 0.97, 40.7], [-4.44, 5.31, 39.39], [-4.44, 2.64, 39.6], [-6.38, 4.04, 38.19], [-6.38, 1.37, 37.89], [-4.44, 2.61, 36.49], [-4.44, 5.26, 36.53], [-6.38, 1.23, 35.02], [-6.38, 3.93, 35.02], [-4.44, 5.28, 33.52], [-4.44, 2.58, 33.52], [-6.36, 3.93, 32.0], [-6.37, 1.23, 32.02], [-4.5, 2.61, 30.49], [-4.51, 5.28, 30.44], [-6.5, 1.38, 29.03], [-6.43, 4.09, 28.75], [-4.41, 5.24, 27.48], [-4.46, 2.51, 27.54], [-6.42, 1.01, 26.1]], "largest_force_eV_per_A": 0.018}, "run_times": ["structure search with the learned potential PET-MAD and D3 (152 atoms): 304 s on 16 vCPUs (AMD EPYC).", "r²SCAN+rVV10 potentials and edges of a bulk crystal in our DFT code (12 atoms): 7 s on 16 vCPUs (AMD EPYC).", "HSE06 band edges of a bulk crystal in our DFT code (12 atoms): 13 s on 16 vCPUs (AMD EPYC).", "r²SCAN+rVV10 relaxation of a slab in our DFT code, 7 runs (72 to 152 atoms): 80 to 814 s each on 16 vCPUs (AMD EPYC, Intel Xeon).", "r²SCAN+rVV10 single point of a slab in our DFT code, 7 runs (72 to 152 atoms): 54 to 540 s each on 16 vCPUs (AMD EPYC, Intel Xeon)."]}